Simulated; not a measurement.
{"formula": "Sc3Zr2", "space_group": "C2/c", "property": "orbital make-up of the electronic states", "method": {"name": "r²SCAN, with Löwdin's projections of the states", "program": "our DFT code", "known_error": "In our tests on 61 crystals, our DFT code and VASP agreed within 0.05 eV on a centre and 1 point on a share nine times in ten, but another choice of orbitals often changes a share by 10 to 60% of itself, and typically moves a centre by 0.1 eV, or by 0.3 for an early metal's d and 0.7 for a metal's p."}, "notes": ["Our DFT code projects the states on free atoms' orbitals, made orthogonal by Löwdin's method, and our own script averages over energy, so counts and shares are approximate.", "A shell's centre is the mean energy of the middle 80% of its filled states, over all its element's atoms, and its marks are the means around their 10% and 90% points. Its count includes its share of the bonds, so a formally empty shell has one too.", "Energies are from the Fermi level, and states are counted down to −17 eV. A shell may have gaps between its marks, so its centre is a mean and needn't be a level. Weight in a distant band can pull a mark far out, and the centre too.", "Densities of states are of both spins, and are converged to about 5%, except beside narrow peaks and in dips. Those at the Fermi level are averaged over about 0.1 eV, so beside a steep edge they take in its tail.", "The rest of the states lies in shells that aren't named, such as most elements' outer s, or in no orbital, as between the atoms. Most metals' empty p shells aren't projected on, so their neighbours' counts and shares take in part of that weight.", "The d shell of Sc is wide enough to take in part of the neighbours' states, so its weight in the filled states and at the Fermi level can be too high."], "caution": "The crystal's structure or ground state is in some doubt; see the notes after the results.", "structure": {"cell": {"a": 10.728, "b": 5.723, "c": 8.343, "beta": 110.36}, "sites": [["Sc", "4e", 0, 0.1634, 0.25], ["Sc", "8f", 0.1983, 0.1655, 0.6507], ["Zr", "8f", 0.0987, 0.3314, 0.9484]], "relaxed_in": "r²SCAN", "starting_structure": "a guess, made by putting other elements into another crystal's structure, and relaxing or resizing it with learned potentials"}, "values": {"filled_shells": {"Sc 3d": {"electrons_per_atom": 1.8, "centre_eV": -0.95, "lower_mark_eV": -2.1, "upper_mark_eV": -0.1}, "Zr 4d": {"electrons_per_atom": 3.2, "centre_eV": -1.05, "lower_mark_eV": -2.2, "upper_mark_eV": -0.2}}, "states_at_the_fermi_level_per_eV_per_atom": 1.4, "mean_states_per_eV_per_atom_in_ranges_from_the_fermi_level": {"−1.5 to 0 eV": 1.34, "−0.3 to 0 eV": 1.52, "0 to 0.3 eV": 1.05, "0 to 1.5 eV": 1.35}, "shares_at_the_fermi_level_percent": {"Sc 3d": 51, "Zr 4d": 35, "the rest": 14}, "states_at_the_fermi_level_per_eV_per_atom_of_its_element": {"Sc 3d": 1.19, "Zr 4d": 1.22}}, "ground_state": {"method": "r²SCAN", "program": "our DFT code", "energy_above_hull_meV_per_atom": 19, "magnetic_order": "none"}, "notes_on_the_results": {"notes": ["Within 1.5 eV of the Fermi level the density of states, per eV and atom and averaged over about 0.1 eV, is highest (1.93) at +1.35 eV. Within 1.5 eV of the Fermi level it is lowest (0.76) at +0.55 eV.", "The remaining notes are on the crystal's structure and ground state.", "Learned potentials relaxed some other structures of this formula and put them higher, and DFT didn't calculate them, so one may still be lower."]}, "run_times": {"this_property": ["Our DFT code, r²SCAN single point with density of states (10 atoms, 245 k-points, 1,521-point k-mesh for the density of states): 41 s on 16 vCPUs (AMD EPYC)."]}}